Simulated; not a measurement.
{"formula": "Y4Al", "space_group": "I4/m", "property": "altermagnetism and spin splitting", "method": {"name": "r²SCAN", "program": "dft", "known_error": "Its classing of a given order agreed with a second analysis for all 137 antiferromagnets in our tests, so it is as sure as the calculated order and structure."}, "notes": ["In the calculated order, spins are opposed in all of the Y–Y pairs at 3.56 Å and in none at 3.65 Å. The real crystal's pattern can be another.", "The remaining notes are on the crystal's structure and ground state.", "r²SCAN can give a metal moments that are too large, or that the real one lacks, and can choose the wrong order."], "caution": "The crystal's structure or ground state is in some doubt; see the notes after the results.", "values": {"is_altermagnet": false, "largest_spin_moment_within_a_sphere_μB": 0.13}, "structure": {"cell": {"a": 9.018, "c": 3.68}, "sites": [["Y", "8h", 0.233, 0.4183, 0], ["Al", "2a", 0, 0, 0]], "relaxed_in": "r²SCAN", "starting_structure": "a guess, made by putting other elements into a known structure and scaling its cell"}, "ground_state": {"method": "r²SCAN", "program": "dft", "energy_above_hull_meV_per_atom": 36, "magnetic_order": "antiferromagnetic"}, "notes_on_the_results": {"notes": ["It isn't an altermagnet, since a translation takes one spin's atoms to the other's, which makes the two spins' bands the same at every k-point. None of the orders that were searched is one.", "The remaining notes are on the crystal's structure and ground state.", "The crystal's relaxation moved far from the starting structure."]}}